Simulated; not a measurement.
{"reaction": "Zn(C2H5)2 + Cl → Zn(CH3CH)(C2H5) + HCl", "what": "Abstraction in the gas: Cl takes H from C.", "about": "One reaction of two uncharged molecules in the gas. The first is a precursor for atomic layer or chemical vapour deposition, a fragment of one or the product of its earlier exchanges, and the other a co-reactant, etchant, by-product or radical that it may meet. Such reactions run where doses overlap, and are only analogues of those on a surface. The reaction was listed by rule, so the same pair may react faster in another way, and its molecules may never have been made. Each is taken as a monomer, though some, such as BH3 and many of Al's, dimerise. Formulas show which atoms are joined, and no multiple bonds.", "method": {"program": "PySCF 2.15.1, in Gaussian basis sets with density fitting. Elements beyond Kr have scalar-relativistic core potentials, and lighter ones no relativity.", "search": "The learned potential OrbMol-v2 searched each molecule's shapes, conformers and spins. It sought the path from random guesses with the bonds half made, and by drawing the free molecules together, and followed each saddle down on both sides. Isomers of one complex are taken to interconvert freely.", "structures": "The lowest few forms of each molecule and the lowest path's saddles were relaxed in ωB97X-D3(BJ), in def2-TZVP with def2-SVP on C and H. So were that path's intermediates, and the reactants' complex and the deepest one where the potential binds them by over 34 kJ/mol, in one whole spin. That functional also gave the harmonic vibrations (by finite differences), the dipoles, the Mayer bond orders and the Hirshfeld charges, whose free atoms are spherical, spin-restricted Hartree–Fock ones.", "energies": "Single points on those structures in def2-TZVPD, with no counterpoise correction. ωB97M-V is the main method, and each molecule has the spin that is lowest in it. Open shells are unrestricted, and so is a singlet saddle, pair's complex or molecule with a partly filled d shell, where ωB97X-D3(BJ) finds that lower. Those states were tested for stability only in that functional, from which the others start. The d⁰ molecules of Cr, Ru and Os were tested too, unless a doubt says otherwise, but are taken as open shells only where all four functionals prefer that by 8 kJ/mol or more, since exact exchange favours it. Other singlet molecules are restricted and untested. r²SCAN has no exact exchange, and usually puts barriers too low. Spin–orbit coupling is left out, but for the levels of free O, OH and halogen atoms, which are from separate first-order PBE0 runs in our DFT code.", "CCSD(T)": "On restricted Hartree–Fock orbitals with a frozen core, in def2-TZVPP, plus MP2's change on going to def2-QZVPP. It isn't extrapolated to a complete basis. Transition metals' outer s and p shells, and the d shells of Ga to Br and In to I, are correlated in these valence bases with no counterpoise correction, which overbinds their saddles and complexes (by up to 26 kJ/mol, or 39%, in a few tests in MP2).", "thermal_terms": "Ideal gases at 1 bar, of rigid rotors with unscaled harmonic vibrations, each in one conformer. The entropy of modes under about 100 cm⁻¹ is damped by Grimme's formula. All the methods share these terms.", "rates": "Transition-state theory from the free reactants over each saddle, with Eckart's tunnelling. That is in series with their meeting, as hard spheres 5 Å across, and with the products' parting, by detailed balance with such a meeting (or for a single product, with its falling apart at kT/h). They're forward rates, in the limit of high pressure, with any complex in a steady state. An error of 10 kJ/mol changes one eightfold at 300 °C. The shared entropies' error can be tenfold too, and isn't in the spread."}, "known_errors": ["Against measurements on small molecules, ωB97M-V missed three of our five marks. Its reaction enthalpies are off by 7 kJ/mol on average (8%) in 27 cases with no transition metal, which passed, and by 20 (24%) in 14 with one, which missed. Its 16 rates of abstraction are off threefold on average, which passed. Its 12 other rates are off twentyfold, and their changes between like cases by 106%, which missed. The worst are its only two of transition metals: Ti(NMe2)4 with NH3 is ten million times too slow, for no known reason, and Fe(CO)4 with H2, which changes spin, 20,000 times too fast. Its 20 activation energies are off by 7 kJ/mol (42%), which missed. In that order CCSD(T), which lacks that Ti case, is off by 6%, 16%, elevenfold, eightfold and 21%. Four more cases have no calculated rate. Nearly all the rates are of silanes and germanes, and none is of Mo, W, Ru, Rh or Ir, nor of an exchange between centres, a silylation, an addition to an oxo or a transfer of O.", "In 47 random cases with a rate, most of them small, a separate search from other random starts gave one over ten times higher in 1 (2%), by 300,000 times, and over ten times lower in 2.", "DFT refines only the potential's lowest saddle for a stage, unless that fails. "], "molecules": {"Zn(C2H5)2": {"spin": "singlet", "reacting_bonds": ["C–H 1.11 Å, order 0.94"], "charges_e": ["Zn +0.48", "C -0.26"], "dipole_D": 0.13, "symmetry_number": 2}, "Cl": {"spin": "doublet", "dipole_D": 0.0, "symmetry_number": 1}, "Zn(CH3CH)(C2H5)": {"spin": "doublet", "charges_e": ["Zn +0.45"], "dipole_D": 0.43, "symmetry_number": 1}, "HCl": {"spin": "singlet", "reacting_bonds": ["Cl–H 1.28 Å, order 0.99"], "charges_e": ["Cl -0.13"], "dipole_D": 1.26, "symmetry_number": 1}}, "reaction_enthalpy_at_298_K_kJ_mol": {"ωB97M-V": -35.0, "PW6B95-D3(BJ)": -35.3, "PBE0-D3(BJ)": -39.5, "r²SCAN-D4": -51.7, "CCSD(T)": -28.6, "range": "23.1 kJ/mol, 61% of their mean size", "signs": "agree"}, "of_which_zero_point_kJ_mol": -17.0, "reaction_entropy_at_298_K_J_mol_K": 38.6, "ωB97M-V_reaction_free_energy_at_1_bar_kJ_mol": {"100 °C": -49.4, "200 °C": -53.3, "300 °C": -57.2, "400 °C": -61.1}, "paths": [{"whole_spin": "doublet", "tries": 200, "path": "The lowest that one search found. A lower one may exist.", "another_search": "Those tries were in two searches, and the other's path is 0.0 powers of ten slower at 300 °C in ωB97M-V.", "stages": [{"no_barrier": "On the potential the free reactants can fall together into the products' complex with no barrier. ωB97X-D3(BJ) single points at 20 places on that approach, from +2 to -41 kJ/mol over those molecules in their lowest spins, show none over 4 kJ/mol, though one between two of them wouldn't show, and that functional and basis tend to bind more than ωB97M-V does."}], "lowest_complexes_found": [{"what": "the reactants' complex", "enthalpy_over_the_free_reactants_at_298_K_kJ_mol": {"ωB97M-V": -206.1, "PW6B95-D3(BJ)": -212.9, "PBE0-D3(BJ)": -214.6, "r²SCAN-D4": -232.3, "range": "26.2 kJ/mol, 12% of their mean size", "signs": "agree"}, "entropy_at_298_K_J_mol_K": -101.6, "parting": ["C–H 1.10 Å, order 0.95"], "forming": ["Cl–H 3.19 Å, order 0.00"], "other_bonds_between_the_two": ["Zn–Cl 2.14 Å, order 0.98"], "charge_on_the_first_reactants_atoms_e": 0.35, "spin_on_them": 0.97}]}], "rates": {"no_saddle": "The methods enter only by the reaction's free energy, so their agreement says nothing of the rate's error.", "°C": [100, 200, 300, 400], "log10_rate_constant_cm3_per_molecule_and_s": {"hard spheres": [-9.4, -9.3, -9.3, -9.2]}, "ωB97M-V_log10_chance_per_collision": [0.0, 0.0, 0.0, 0.0], "ωB97M-V_limited_at_300_°C_by": "the reactants' meeting, so this is only a ceiling, and the need to line up can make the real rate far lower"}, "doubts": ["Some of these results are doubtful; see the notes after them."], "notes_on_the_results": {"doubts": ["At 100 °C and 1 bar a complex's free energy in ωB97M-V is 118 kJ/mol under both the free reactants' and the products'. So once collisions have cooled it the pair can be held there, and the products may come far more slowly than this rate, which counts only free reactants."]}, "run_times": ["search over shapes, conformers and spins, with the learned potential OrbMol-v2, 3 runs (2 to 15 atoms): 10 to 31 s each on 4 vCPUs (AMD EPYC, Intel Xeon).", "ωB97X-D3(BJ) relaxations and vibrations, and single points in four functionals, in PySCF (15 atoms): 303 s on 8 vCPUs (AMD EPYC).", "ωB97X-D3(BJ) relaxations and vibrations, and single points in four functionals, in PySCF, 3 runs (1 to 14 atoms): 4 to 887 s each on 4 vCPUs (AMD EPYC, Intel Xeon).", "search for a reaction's path, with the learned potential OrbMol-v2, 2 runs (16 atoms): 388 to 516 s each on 16 vCPUs (AMD EPYC).", "ωB97X-D3(BJ) saddle search and vibrations, and single points in four functionals, in PySCF (16 atoms): 1,481 s on 8 vCPUs (AMD EPYC).", "ωB97X-D3(BJ) relaxation of a complex, its vibrations, and single points in four functionals, in PySCF, 2 runs (16 atoms): 635 to 1,418 s each on 8 vCPUs (AMD EPYC).", "CCSD(T) in a triple-zeta basis, and MP2 in that and a quadruple-zeta one, in PySCF, 2 runs (14 to 16 atoms): 5,420 to 14,215 s each on 32 vCPUs (AMD EPYC, Intel Xeon).", "ωB97X-D3(BJ) single points along a path, in PySCF (16 atoms): 651 s on 8 vCPUs (AMD EPYC).", "CCSD(T) in a triple-zeta basis, and MP2 in that and a quadruple-zeta one, in PySCF (15 atoms): 1,568 s on 16 vCPUs (AMD EPYC).", "CCSD(T) in a triple-zeta basis, and MP2 in that and a quadruple-zeta one, in PySCF, 2 runs (1 to 2 atoms): 4 s each on 4 vCPUs (AMD EPYC)."]}